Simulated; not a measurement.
{"formula": "MnTh6Cl15", "space_group": "Im-3m", "property": "phonon spectrum", "method": {"name": "harmonic phonons by finite displacements in r²SCAN+rVV10", "program": "Our DFT code for the forces and phonopy 4.13 for the interpolation, with our own scripts for the force constants and sums", "known_error": "In our tests of r²SCAN, 11 of 136 crystals with a measured structure had an imaginary mode, and in 7 crystals whose lowest mode was at 20i to 73i cm⁻¹, VASP's lay within 9 cm⁻¹ of it."}, "notes": ["The force constants are from frozen waves at 3 distinct wavevectors, on a superlattice that is at least 19 Å across.", "The electrons are smeared by 0.15 eV, which weakens any anomaly that comes from the Fermi surface.", "The zone's boundary is listed only where a wave doubles the cell.", "In a metal an imaginary mode can depend on the functional: in our test on a compound without moments, one of about 70i cm⁻¹ in r²SCAN was a real 75 in PBEsol.", "The k-points can move a metal's low modes far: in our tests a denser mesh raised one by half in one metal, and made a large imaginary one real in another.", "The dispersion's lines are in the reciprocal axes of the conventional cell, and run from Γ up to the wave that doubles the primitive cell. A point with * is interpolated, which is least sure for the lowest branches, and can make a real mode imaginary.", "A negative frequency is an imaginary one.", "The vibrations are calculated without spin–orbit coupling, which can shift them with such heavy atoms."], "caution": "Some of these results are doubtful; see the notes after them.", "values": {"has_imaginary_modes": true, "most_imaginary_frequency_cm-1": -109, "most_imaginary_at": "N", "highest_frequency_cm-1": 257, "optical_frequencies_at_gamma_cm-1": [26, 26, 26, 43, 43, 46, 46, 46, 46, 46, 46, 57, 57, 57, 70, 70, 70, 72, 72, 72, 73, 73, 86, 86, 86, 87, 93, 93, 93, 102, 102, 102, 159, 178, 178, 178, 182, 182, 182, 183, 186, 186, 186, 210, 210, 213, 213, 213, 233, 233, 234, 234, 234, 242, 242, 242, 245, 245, 245, 253, 253, 253, 256], "frequencies_at_zone_boundary_cm-1": {"N": [-109, -58, 15, 17, 21, 25, 34, 37, 43, 45, 46, 46, 47, 49, 61, 63, 65, 66, 67, 68, 69, 69, 69, 74, 75, 80, 81, 86, 90, 92, 96, 97, 102, 125, 126, 140, 163, 163, 179, 181, 182, 183, 183, 185, 186, 187, 199, 206, 214, 217, 225, 228, 231, 234, 235, 236, 236, 239, 239, 239, 239, 240, 253, 253, 254, 256], "H": [16, 16, 16, 21, 21, 21, 36, 36, 45, 45, 45, 47, 47, 47, 58, 58, 68, 68, 68, 73, 73, 73, 74, 74, 74, 75, 75, 75, 91, 91, 91, 102, 102, 102, 105, 157, 180, 180, 180, 182, 182, 182, 183, 183, 183, 189, 215, 215, 215, 215, 215, 230, 230, 230, 232, 239, 239, 244, 244, 244, 246, 246, 246, 254, 254, 254]}, "dispersion_cm-1": {"(ζ, 0, 0)": {"ζ = 0": [0, 0, 0, 26, 26, 26, 43, 43, 46, 46, 46, 46, 46, 46, 57, 57, 57, 70, 70, 70, 72, 72, 72, 73, 73, 86, 86, 86, 87, 93, 93, 93, 102, 102, 102, 159, 178, 178, 178, 182, 182, 182, 183, 186, 186, 186, 210, 210, 213, 213, 213, 233, 233, 234, 234, 234, 242, 242, 242, 245, 245, 245, 253, 253, 253, 256], "ζ = 1/2*": [-88, 13, 13, 21, 23, 23, 36, 39, 45, 45, 46, 46, 47, 47, 58, 63, 63, 65, 68, 69, 69, 73, 73, 73, 74, 78, 83, 83, 90, 92, 92, 100, 102, 102, 126, 150, 164, 179, 179, 182, 182, 182, 183, 185, 185, 188, 202, 212, 214, 214, 222, 232, 232, 234, 234, 235, 238, 238, 238, 241, 245, 250, 250, 253, 253, 255], "ζ = 1": [16, 16, 16, 21, 21, 21, 36, 36, 45, 45, 45, 47, 47, 47, 58, 58, 68, 68, 68, 73, 73, 73, 74, 74, 74, 75, 75, 75, 91, 91, 91, 102, 102, 102, 105, 157, 180, 180, 180, 182, 182, 182, 183, 183, 183, 189, 215, 215, 215, 215, 215, 230, 230, 230, 232, 239, 239, 244, 244, 244, 246, 246, 246, 254, 254, 254]}, "(ζ, ζ, 0)": {"ζ = 0": [0, 0, 0, 26, 26, 26, 43, 43, 46, 46, 46, 46, 46, 46, 57, 57, 57, 70, 70, 70, 72, 72, 72, 73, 73, 86, 86, 86, 87, 93, 93, 93, 102, 102, 102, 159, 178, 178, 178, 182, 182, 182, 183, 186, 186, 186, 210, 210, 213, 213, 213, 233, 233, 234, 234, 234, 242, 242, 242, 245, 245, 245, 253, 253, 253, 256], "ζ = 1/4*": [-81, -43, 10, 22, 23, 25, 36, 38, 45, 46, 46, 46, 46, 48, 58, 59, 60, 69, 69, 69, 70, 72, 72, 73, 76, 79, 84, 86, 90, 93, 94, 95, 102, 113, 117, 152, 172, 172, 178, 181, 182, 182, 183, 186, 186, 187, 202, 207, 214, 217, 217, 232, 233, 235, 235, 236, 237, 237, 241, 243, 244, 246, 250, 250, 253, 256], "ζ = 1/2": [-109, -58, 15, 17, 21, 25, 34, 37, 43, 45, 46, 46, 47, 49, 61, 63, 65, 66, 67, 68, 69, 69, 69, 74, 75, 80, 81, 86, 90, 92, 96, 97, 102, 125, 126, 140, 163, 163, 179, 181, 182, 183, 183, 185, 186, 187, 199, 206, 214, 217, 225, 228, 231, 234, 235, 236, 236, 239, 239, 239, 239, 240, 253, 253, 254, 256]}, "(ζ, ζ, ζ)": {"ζ = 0": [0, 0, 0, 26, 26, 26, 43, 43, 46, 46, 46, 46, 46, 46, 57, 57, 57, 70, 70, 70, 72, 72, 72, 73, 73, 86, 86, 86, 87, 93, 93, 93, 102, 102, 102, 159, 178, 178, 178, 182, 182, 182, 183, 186, 186, 186, 210, 210, 213, 213, 213, 233, 233, 234, 234, 234, 242, 242, 242, 245, 245, 245, 253, 253, 253, 256], "ζ = 1/2*": [-109, -109, 21, 21, 21, 34, 34, 34, 44, 44, 44, 48, 48, 48, 66, 66, 66, 66, 66, 69, 69, 69, 69, 69, 69, 84, 84, 84, 93, 93, 93, 96, 125, 125, 125, 128, 163, 163, 163, 181, 181, 181, 186, 186, 186, 186, 199, 199, 219, 223, 223, 223, 230, 230, 236, 236, 236, 239, 239, 239, 239, 239, 239, 257, 257, 257], "ζ = 1": [16, 16, 16, 21, 21, 21, 36, 36, 45, 45, 45, 47, 47, 47, 58, 58, 68, 68, 68, 73, 73, 73, 74, 74, 74, 75, 75, 75, 91, 91, 91, 102, 102, 102, 105, 157, 180, 180, 180, 182, 182, 182, 183, 183, 183, 189, 215, 215, 215, 215, 215, 230, 230, 230, 232, 239, 239, 244, 244, 244, 246, 246, 246, 254, 254, 254]}}, "density_of_states": {"bin_width_cm-1": 20, "percent_of_modes": [2, 7, 11, 17, 9, 3, 2, 1, 5, 11, 6, 14, 11], "percent_imaginary": 3.0}, "mean_frequency_cm-1": null, "zero_point_energy_meV_per_atom": null, "vibrational_entropy_J_per_K_mol_atoms": null, "isochoric_heat_capacity_J_per_K_mol_atoms": null}, "structure": {"cell": {"a": 11.059}, "sites": [["Mn", "2a", 0, 0, 0], ["Th", "12e", 0.2462, 0, 0], ["Cl", "6b", 0, 0.5, 0.5], ["Cl", "24h", 0, 0.2521, 0.2521]], "relaxed_in": "r²SCAN+rVV10", "starting_structure": "a guess, made by putting other elements into another crystal's structure, and relaxing or resizing it with learned potentials"}, "ground_state": {"method": "r²SCAN+rVV10", "program": "our DFT code", "energy_above_hull_meV_per_atom": 31, "magnetic_order": "none"}, "notes_on_the_results": {"notes": ["The imaginary modes weren't calculated again with more k-points, although too few can make one where the bands are steep.", "There are imaginary modes at 1 of the 3 wavevectors that were calculated. The lowest calculated mode is 109i cm⁻¹ at N. It has 84% of its kinetic energy on Th and 16% on Cl. Cl moves furthest. So the crystal, as calculated, would distort at 0 K, unless zero-point motion prevents it. Heat can make such a structure stable, which harmonic phonons can't show.", "The sums over the modes don't count as values, since they need every mode to be real. With every imaginary mode, which is 3.0% of all, taken as a real one of the same size, the sums over the zone give a mean frequency of 135 cm⁻¹, a zero-point energy of 25.2 meV per atom, and at 298 K an entropy of 41.9 and a heat capacity of 23.8 J/(K·mol of atoms). The lowest gap in the spectrum runs from 49 to 57 cm⁻¹.", "It's calculated as a metal, without LO–TO splitting, so if the real crystal has a gap, the top of each band of modes may be too low.", "The remaining notes are on the crystal's structure and ground state.", "The ground state's Fermi level lies about 0.1 eV below a gap of about 0.9 eV, with 2 holes between them for every 22 atoms.", "Spin–orbit coupling takes the ground state's density of states at the Fermi level from 0.64 to 0.29 per eV per atom. So large a change may come from a sharp peak, and is then unreliable."]}, "run_times": {"this_property": ["Our DFT code, r²SCAN+rVV10 single point (22 atoms, 4×4×4 k-mesh): 47 s on 4 vCPUs (Intel Xeon).", "Our DFT code, r²SCAN+rVV10 single point, 19 runs: from 47 s to 2.8 min (both of those: 44 atoms, 32 k-points) on 16 vCPUs, summing to 29 min.", "phonopy, phonon spectrum and thermal properties from given force constants (22 atoms): 2 s on 4 vCPUs (AMD EPYC).", "phonopy, phonon density of states from given force constants (22 atoms): 2 s on 4 vCPUs (AMD EPYC).", "phonopy, phonon dispersion from given force constants (22 atoms): 2 s on 4 vCPUs (AMD EPYC).", "Together these used 7.8 vCPU-hours."]}}